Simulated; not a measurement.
{"series": "The 180° wall on (010), with the tetragonal pattern reversed and the polar layers in register, which is locally Pbca, moving so that each oxygen stays within its own tetrahedron of cations, in bulk HfO₂ that is strained across its polar axis", "what_changes": "the strain along b", "about": "These values are gathered from the members' own records, and the series may have further members that aren't given here. A pair of members is compared in the methods that have both. The methods disagree on it if two put it in opposite orders, each by more than any stated margin, and it's otherwise too close to tell if one is within that margin. Signs are counted likewise. A percentage is null where the mean size is within the margin. Agreement between methods doesn't show that they're right.", "quantities": [{"quantity": "the wall's energy, in mJ/m²", "methods_and_checks": ["Plane-wave PAW DFT at 0 K in the DFT code. r²SCAN+rVV10, r²SCAN and PBEsol each have their own structures, and the LDA and HSE06 are single points on the first's, scaled to their own lattices. No directly measured wall energy was found to check these against."], "members": [{"member": "−3%", "r²SCAN+rVV10": -79.1, "r²SCAN": -67.3, "PBEsol": -69.6, "LDA": -78.3, "HSE06": -59.6}, {"member": "−1.5%", "r²SCAN+rVV10": -56.9, "r²SCAN": -45.5, "PBEsol": -48.6, "LDA": -56.6, "HSE06": -38.1}, {"member": "0%", "r²SCAN+rVV10": -38.5, "r²SCAN": -27.4, "PBEsol": -31.4, "LDA": -39.1, "HSE06": -20.8}, {"member": "+1.5%", "r²SCAN+rVV10": -23.4, "r²SCAN": -12.5, "PBEsol": -17.4, "LDA": -24.8, "HSE06": -6.8}, {"member": "+3%", "r²SCAN+rVV10": -10.9, "r²SCAN": 0.0, "PBEsol": -6.0, "LDA": -13.6, "HSE06": 4.5}], "agreement": {"margin": 2.0, "all methods": {"on_each_member's_sign": {"agree": 4, "disagree": 1}, "on_each_pair's_order": {"agree": 10, "disagree": 0}}, "r²SCAN against r²SCAN+rVV10": {"on_each_member's_sign": {"agree": 4, "disagree": 0, "too_close_to_tell": 1}, "on_each_pair's_order": {"agree": 10, "disagree": 0}, "mean_difference": 11.2, "mean_absolute_difference_as_percent_of_the_mean_size": 26.9, "mean_absolute_difference_in_changes_between_members_as_percent_of_their_mean_size": 1.4}, "PBEsol against r²SCAN+rVV10": {"on_each_member's_sign": {"agree": 5, "disagree": 0}, "on_each_pair's_order": {"agree": 10, "disagree": 0}, "mean_difference": 7.16, "mean_absolute_difference_as_percent_of_the_mean_size": 17.1, "mean_absolute_difference_in_changes_between_members_as_percent_of_their_mean_size": 6.8}, "LDA against r²SCAN+rVV10": {"on_each_member's_sign": {"agree": 5, "disagree": 0}, "on_each_pair's_order": {"agree": 10, "disagree": 0}, "mean_difference": -0.72, "mean_absolute_difference_as_percent_of_the_mean_size": 2.8, "mean_absolute_difference_in_changes_between_members_as_percent_of_their_mean_size": 5.1}, "HSE06 against r²SCAN+rVV10": {"on_each_member's_sign": {"agree": 4, "disagree": 1}, "on_each_pair's_order": {"agree": 10, "disagree": 0}, "mean_difference": 17.6, "mean_absolute_difference_as_percent_of_the_mean_size": 42.1, "mean_absolute_difference_in_changes_between_members_as_percent_of_their_mean_size": 6.1}}}, {"quantity": "the barrier to one step of the whole wall, in mJ/m²", "methods_and_checks": ["Plane-wave PAW DFT at 0 K in the DFT code. r²SCAN+rVV10, r²SCAN and PBEsol each have their own structures, and the LDA and HSE06 are single points on the first's, scaled to their own lattices. These barriers are for a periodic cell, and none has been checked against a measurement. In AlN eight defects' effects on one changed by 100% of their mean size, on average, in a cell of twice the area."], "members": [{"member": "−3%", "note": "The barrier counts from the wall's own form, and a band can pass a monoclinic layer that lies lower than its images show.", "r²SCAN+rVV10": 655.5, "r²SCAN": 632.8, "PBEsol": 595.5, "LDA": 618.5, "HSE06": 594.8}, {"member": "−1.5%", "note": "The barrier counts from the wall's own form, and a band can pass a monoclinic layer that lies lower than its images show.", "r²SCAN+rVV10": 625.0, "r²SCAN": 603.2, "PBEsol": 568.0, "LDA": 590.9, "HSE06": 564.9}, {"member": "0%", "note": "In PBEsol: The band passes a form that lies at least 26 meV below both its ends (3% of its height), which the values leave out. The barrier counts from the wall's own form, and a band can pass a monoclinic layer that lies lower than its images show.", "r²SCAN+rVV10": 607.5, "r²SCAN": 585.8, "PBEsol": 571.3, "LDA": 576.7, "HSE06": 546.4}, {"member": "+1.5%", "note": "The barrier counts from the wall's own form, and a band can pass a monoclinic layer that lies lower than its images show.", "r²SCAN+rVV10": 612.5, "r²SCAN": 592.9, "PBEsol": 548.0, "LDA": 581.6, "HSE06": 554.5}, {"member": "+3%", "note": "The barrier counts from the wall's own form, and a band can pass a monoclinic layer that lies lower than its images show.", "r²SCAN+rVV10": 610.0, "r²SCAN": 580.1, "PBEsol": 552.2, "LDA": 583.8, "HSE06": 552.5}], "agreement": {"margin": 2.0, "all methods": {"on_each_member's_sign": {"agree": 5, "disagree": 0}, "on_each_pair's_order": {"agree": 6, "disagree": 4}}, "r²SCAN against r²SCAN+rVV10": {"on_each_member's_sign": {"agree": 5, "disagree": 0}, "on_each_pair's_order": {"agree": 9, "disagree": 1}, "mean_difference": -23.1, "mean_absolute_difference_as_percent_of_the_mean_size": 3.7, "mean_absolute_difference_in_changes_between_members_as_percent_of_their_mean_size": 19.5}, "PBEsol against r²SCAN+rVV10": {"on_each_member's_sign": {"agree": 5, "disagree": 0}, "on_each_pair's_order": {"agree": 6, "disagree": 4}, "mean_difference": -55.1, "mean_absolute_difference_as_percent_of_the_mean_size": 8.9, "mean_absolute_difference_in_changes_between_members_as_percent_of_their_mean_size": 53.7}, "LDA against r²SCAN+rVV10": {"on_each_member's_sign": {"agree": 5, "disagree": 0}, "on_each_pair's_order": {"agree": 9, "disagree": 1}, "mean_difference": -31.8, "mean_absolute_difference_as_percent_of_the_mean_size": 5.1, "mean_absolute_difference_in_changes_between_members_as_percent_of_their_mean_size": 22.4}, "HSE06 against r²SCAN+rVV10": {"on_each_member's_sign": {"agree": 5, "disagree": 0}, "on_each_pair's_order": {"agree": 9, "disagree": 0, "too_close_to_tell": 1}, "mean_difference": -59.5, "mean_absolute_difference_as_percent_of_the_mean_size": 9.6, "mean_absolute_difference_in_changes_between_members_as_percent_of_their_mean_size": 8.9}}}]}